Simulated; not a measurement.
{"material": "R-3 Ba₂BiSbO₆(10-14) on P4/nmm LaOF(100)", "family": "junctions of semiconductors and insulators", "design": {"substrate": "LaOF", "film": "Ba2BiSbO6", "fit": 1}, "method": "One abrupt interface between two stoichiometric slabs in vacuum, at 0 K, with the film strained to the substrate. Indices are on the axes of each space group's standard setting. Each crystal was relaxed beforehand in r²SCAN+rVV10 in VASP. The learned potential PET-MAD ranked its faces and endings, and with D3 chose the arrangement, and but for magnetic metals and some other magnets set the film's thinning and inner displacements and each slab's far face, which DFT holds as they are. r²SCAN+rVV10 in our DFT code (PAW, 480 eV, dipole correction) relaxed up to 6 Å on each side of the interface, and the same atoms of each slab alone, for up to three pairs of endings. The values are those of the pair with the highest work of separation less the cost of its two cuts, which is the potential's less what the bare slabs gain in DFT. Band edges are those of the unstrained bulk crystals in HSE06, plus any spin–orbit shift from r²SCAN in VASP, lined up by the atoms' potentials in each slab's middle, and followed to the interface along any field there.", "check_against_measurements": {"summary": "The valence offsets were compared with published measurements on 103 pairs, whatever face was measured, and the conduction offsets on 40, many of them derived from measured gaps. They were 0.91 and 0.93 eV off (root mean square). Half of the valence offsets were within 0.38 eV, but 19 missed by over 1 eV, and the worst by 3.9 eV. Sorted afterwards, those with a face that is said to be made neutral by a partly filled plane, or with a warning of a field, did no better than predicting no change, and those with a gap of over 6 eV were about 1.2 eV off. The work and the dipole are unchecked. About a fifth of the library was added after this comparison: most of its magnets, ordered alloys and semimetals, every crystal of over 24 atoms, and those with Pr, Nd or a noble gas.", "properties": {"valence offset": {"bar": "missed, with a mean error in a change of 0.92 eV, against a bar of 0.35 and 1.76 for predicting no change", "least_change_taken_as_resolved": "0.95 eV"}, "conduction offset": {"bar": "missed, with a mean error in a change of 0.70 eV, against a bar of 0.35 and 1.42 for predicting no change", "least_change_taken_as_resolved": "0.95 eV"}}}, "warnings": ["Nothing tests how far the two crystals would react in time, or whether this interface could be grown. Other faces, endings or oxygen contents can give very different values."], "caution": "Some of these results are doubtful; see the notes after them.", "substrate": {"formula": "LaOF", "space_group": "P4/nmm", "lattice_lengths_A": [4.059, 4.059, 5.797], "face": "(100)", "cells_in_the_ending": 1, "outer_planes_before_relaxing": "LaOF, LaOF at 2.0 Å", "on_the_relaxed_bare_face": "each element's outermost atom lies at a depth of 0.0 Å for O, 0.1 Å for F and 0.1 Å for La", "hse06_gap_eV": 6.39, "r2scan_rvv10_gap_without_spin_orbit_coupling_eV": 5.02, "spin_orbit_coupling_included": true, "bare_ionisation_energy_eV": 5.82, "bare_electron_affinity_eV": -0.57}, "film": {"formula": "Ba2BiSbO6", "space_group": "R-3", "lattice_lengths_A": [6.066, 6.066, 14.669], "face": "(10-14)", "cells_in_the_ending": 1, "outer_planes_before_relaxing": "O₂, Ba₂BiSbO₂ at 1.7 Å (the cut goes through a plane of O₃, and leaves it partly filled, with O₂)", "on_the_relaxed_bare_face": "each element's outermost atom lies at a depth of 0.0 Å for O, 0.9 Å for Bi, 1.0 Å for Ba and 1.3 Å for Sb", "note": "The lattice lengths are the unstrained crystal's, and the bare levels the strained film's.", "hse06_gap_eV": 2.7, "r2scan_rvv10_gap_without_spin_orbit_coupling_eV": 2.34, "spin_orbit_coupling_included": true, "bare_ionisation_energy_eV": 5.95, "bare_electron_affinity_eV": 3.25}, "fit": "1 cell of Ba₂BiSbO₆(10-14) on 2 of LaOF(100), with [1-210] along [001], in 47.1 Å² and 114 atoms; the film is strained by −4.4% and −5.0% in the plane and +4.4% along its normal", "values": {"valence_offset_eV": 1.21, "conduction_offset_eV": -2.49, "work_of_separation_J_per_m2": 1.09, "shortest_distance_across_A": 2.41, "interface_dipole_eV": 1.34, "alignment": "straddling (type I), with the lower conduction edge in Ba₂BiSbO₆ and the higher valence edge in Ba₂BiSbO₆"}, "standard_errors": {"work_of_separation_J_per_m2": 0.06, "valence_offset_eV": 0.17, "conduction_offset_eV": 0.17, "interface_dipole_eV": 0.08, "shortest_distance_across_A": 0.01}, "definitions": {"valence_offset_eV": "The film's valence edge less the substrate's.", "conduction_offset_eV": "The film's conduction edge less the substrate's.", "work_of_separation_J_per_m2": "The energy to part the interface into two relaxed slabs, with the film still strained.", "shortest_distance_across_A": "The shortest distance between an atom of the substrate and one of the film.", "interface_dipole_eV": "How far joining raises the film's levels against the substrate's, from where a common vacuum level puts them.", "standard_errors": "Rough allowances for tied endings, a field in a slab, charge in r²SCAN's bands or a semimetal's gap on the k-mesh. They aren't statistical, and leave out the method's own error."}, "search": ["the learned potential PET-MAD, with D3's dispersion, relaxed 32 placings of 2 pairs of endings, and has a work of separation of 1.04 J/m² for this one", "LaOF ends, before relaxing and in one cell of its face, in LaOF, LaOF at 2.0 Å", "Ba₂BiSbO₆ ends, before relaxing and in one cell of its face, in O₂, Ba₂BiSbO₂ at 1.7 Å (the cut goes through a plane of O₃, and leaves it partly filled, with O₂)"], "other_endings": ["in the same DFT with Ba₂BiSbO₆ ending in O₂, Ba₂BiSbO₂ at 1.5 Å, O₃ at 2.9 Å (the cut goes through a plane of O₄, and leaves it partly filled, with O₂), which ranks 0.10 J/m² behind: valence offset +1.55 eV, conduction offset −2.14 eV, dipole +1.50 eV and work of separation 0.97 J/m², with a bare ionisation energy of 5.78 eV for Ba₂BiSbO₆ and O–La nearest across (its joined cell's furthest atom, of O, moved 1.22 Å; less sure, for a rearranged joined cell and a slab that may have changed form)", "another pair of endings ties with the first, in this ranking or in the potential's alone, so its values could have come first"], "bonding": "shortest distance across 2.41 Å (O–La, the film's atom first); contacts within 1.17 times their covalent radii and 0.7 Å of both atoms' shortest: O–La 6.4 per nm² at 2.41–2.66 Å, Ba–O 4.3 per nm² at 2.59–2.64 Å, Ba–F 4.3 per nm² at 2.78–2.79 Å", "structure": {"cell_A": [[0.0, 5.797, 0.0], [-8.117, 0.0, 0.0], [0.0, 0.0, 50.4]], "symbols": "La O F La O F La O F La O F La O F La O F La O F La O F La O F La O F La O F La O F La O F La O F La O F La O F La O F La O F O O O Ba Bi Sb Ba O O O O O O Ba Bi Sb Ba O O O O O O Ba Bi Sb Ba O O O O O O Ba Bi Sb Ba O O O O O O Ba Bi Sb Ba O O O O O O Ba Bi Sb Ba O O O", "substrate_atoms": 54, "positions_from_the_learned_potential_A": [[-2.03, 1.3, 7.02], [-4.05, 0.12, 6.93], [-4.05, 2.89, 7.0], [-4.06, 4.57, 8.86], [-2.03, 0.05, 8.93], [-2.03, 2.91, 8.95], [-2.03, 1.25, 11.02], [-4.06, 5.79, 10.98], [-4.06, 2.9, 10.98], [-4.06, 4.54, 13.02], [-2.03, 0.0, 13.02], [-2.03, 2.9, 13.02], [-2.03, 1.25, 15.05], [-4.06, 0.0, 15.05], [-4.06, 2.9, 15.05], [-4.06, 4.54, 17.08], [-2.03, 0.0, 17.08], [-2.03, 2.9, 17.08], [-2.03, 1.25, 19.12], [-4.04, 5.79, 19.11], [-4.08, 2.89, 19.11], [-4.07, 4.54, 21.21], [-2.03, 5.78, 21.2], [-1.98, 2.88, 21.08], [-2.08, 1.15, 23.16], [-4.18, 0.03, 23.18], [-3.92, 2.81, 22.98], [-6.09, 1.3, 7.02], [-8.11, 0.12, 6.93], [-8.11, 2.89, 7.0], [-0.0, 4.57, 8.86], [-6.09, 0.05, 8.93], [-6.09, 2.91, 8.95], [-6.09, 1.25, 11.02], [-0.0, 5.79, 10.98], [-8.12, 2.9, 10.98], [0.0, 4.54, 13.02], [-6.09, 0.0, 13.02], [-6.09, 2.9, 13.02], [-6.09, 1.25, 15.05], [0.0, 0.0, 15.05], [0.0, 2.9, 15.05], [0.0, 4.54, 17.08], [-6.09, 0.0, 17.08], [-6.09, 2.9, 17.08], [-6.09, 1.24, 19.1], [-0.02, 5.78, 19.11], [-8.09, 2.89, 19.09], [-8.11, 4.55, 21.19], [-6.09, 0.02, 21.09], [-6.11, 2.92, 21.15], [-6.03, 1.36, 23.07], [-8.01, 0.04, 23.2], [-0.12, 2.9, 23.18], [-6.3, 1.26, 43.47], [-2.53, 3.51, 43.33], [-0.52, 5.27, 42.75], [-0.29, 2.29, 42.46], [-6.43, 5.26, 42.54], [-2.33, 4.98, 42.13], [-4.41, 2.25, 42.16], [-4.25, 5.25, 41.91], [-2.15, 3.9, 40.51], [-6.75, 0.55, 40.62], [-2.15, 0.92, 41.23], [-6.51, 3.39, 40.48], [-4.49, 1.78, 39.46], [-4.46, 4.86, 39.17], [-2.31, 2.01, 39.12], [-6.4, 1.96, 39.16], [-0.22, 4.89, 39.03], [-0.16, 2.12, 38.72], [-6.36, 0.46, 37.8], [-2.61, 3.59, 37.51], [-6.03, 3.21, 37.61], [-2.27, 0.53, 37.31], [-0.38, 4.61, 36.29], [-0.26, 1.93, 36.03], [-6.33, 4.85, 35.99], [-2.27, 4.85, 35.99], [-4.28, 1.96, 35.95], [-4.17, 5.07, 35.68], [-2.27, 3.36, 34.67], [-6.64, 0.69, 34.37], [-1.93, 0.31, 34.47], [-6.3, 3.43, 34.17], [-4.4, 1.71, 33.15], [-4.28, 4.83, 32.89], [-2.24, 1.95, 32.85], [-6.3, 1.95, 32.85], [-0.19, 4.86, 32.81], [-0.07, 2.18, 32.54], [-6.29, 0.46, 31.53], [-2.54, 3.59, 31.23], [-5.96, 3.21, 31.33], [-2.2, 0.53, 31.03], [-0.28, 4.62, 30.14], [-0.21, 1.91, 29.85], [-6.26, 4.75, 29.66], [-2.17, 4.81, 29.7], [-4.11, 1.92, 29.8], [-4.08, 4.99, 29.35], [-2.13, 3.32, 28.43], [-6.37, 5.58, 27.03], [-1.72, 0.38, 28.28], [-6.28, 2.75, 28.41], [-4.25, 1.4, 27.18], [-4.04, 4.52, 26.43], [-2.07, 1.66, 26.64], [-6.15, 1.68, 26.8], [-8.06, 4.46, 25.39], [-8.03, 1.86, 26.38], [-5.75, 2.71, 25.24], [-2.13, 5.78, 25.33]], "relaxed_positions_A": [[-2.03, 1.3, 7.02], [-4.05, 0.12, 6.93], [-4.05, 2.89, 7.0], [-4.06, 4.57, 8.86], [-2.03, 0.05, 8.93], [-2.03, 2.91, 8.95], [-2.03, 1.25, 11.02], [-4.06, 5.79, 10.98], [-4.06, 2.9, 10.98], [-4.06, 4.54, 13.02], [-2.03, 0.0, 13.02], [-2.03, 2.9, 13.02], [-2.03, 1.25, 15.05], [-4.06, 0.0, 15.05], [-4.06, 2.9, 15.05], [-4.06, 4.54, 17.08], [-2.03, 0.0, 17.08], [-2.03, 2.9, 17.08], [-2.03, 1.26, 19.09], [-4.05, 5.8, 19.11], [-4.08, 2.91, 19.12], [-4.07, 4.57, 21.18], [-2.03, 5.79, 21.13], [-2.03, 2.91, 21.08], [-2.03, 1.28, 23.04], [-4.1, 0.09, 23.15], [-3.87, 2.98, 23.27], [-6.09, 1.3, 7.02], [-8.11, 0.12, 6.93], [-8.11, 2.89, 7.0], [-0.0, 4.57, 8.86], [-6.09, 0.05, 8.93], [-6.09, 2.91, 8.95], [-6.09, 1.25, 11.02], [-0.0, 5.79, 10.98], [-8.12, 2.9, 10.98], [0.0, 4.54, 13.02], [-6.09, 0.0, 13.02], [-6.09, 2.9, 13.02], [-6.09, 1.25, 15.05], [0.0, 0.0, 15.05], [0.0, 2.9, 15.05], [0.0, 4.54, 17.08], [-6.09, 0.0, 17.08], [-6.09, 2.9, 17.08], [-6.09, 1.26, 19.1], [-0.01, 5.8, 19.11], [-8.09, 2.91, 19.12], [-8.1, 4.58, 21.18], [-6.09, 0.04, 21.12], [-6.08, 2.94, 21.21], [-6.08, 1.36, 23.15], [-8.07, 0.11, 23.16], [-0.2, 2.99, 23.25], [-6.25, 1.4, 43.48], [-2.47, 3.65, 43.34], [-0.47, 5.42, 42.77], [-0.24, 2.43, 42.47], [-6.38, 5.41, 42.55], [-2.28, 5.12, 42.14], [-4.36, 2.39, 42.17], [-4.2, 5.39, 41.93], [-2.1, 4.05, 40.53], [-6.7, 0.7, 40.63], [-2.1, 1.06, 41.24], [-6.46, 3.53, 40.49], [-4.44, 1.92, 39.48], [-4.41, 5.0, 39.19], [-2.26, 2.15, 39.13], [-6.35, 2.1, 39.17], [-0.17, 5.03, 39.05], [-0.11, 2.26, 38.74], [-6.31, 0.61, 37.82], [-2.56, 3.73, 37.52], [-5.97, 3.35, 37.62], [-2.22, 0.68, 37.33], [-0.33, 4.76, 36.31], [-0.21, 2.07, 36.04], [-6.28, 4.99, 36.0], [-2.22, 4.99, 36.0], [-4.23, 2.11, 35.96], [-4.12, 5.22, 35.7], [-2.22, 3.5, 34.68], [-6.59, 0.83, 34.38], [-1.88, 0.45, 34.48], [-6.25, 3.57, 34.19], [-4.35, 1.86, 33.17], [-4.23, 4.97, 32.9], [-2.19, 2.09, 32.86], [-6.24, 2.09, 32.87], [-0.14, 5.0, 32.82], [-0.02, 2.32, 32.56], [-6.24, 0.61, 31.54], [-2.49, 3.73, 31.24], [-5.91, 3.35, 31.35], [-2.15, 0.68, 31.05], [-0.24, 4.78, 30.15], [-0.13, 2.03, 29.82], [-6.2, 4.86, 29.69], [-2.15, 4.95, 29.74], [-4.06, 2.06, 29.74], [-4.09, 5.11, 29.61], [-2.06, 3.5, 28.46], [-6.05, 6.12, 25.45], [-1.97, 0.61, 28.41], [-6.18, 3.08, 28.25], [-4.23, 1.53, 27.08], [-4.06, 4.66, 25.48], [-1.98, 1.82, 26.75], [-6.09, 1.85, 26.67], [-8.1, 4.7, 25.45], [-7.86, 1.27, 27.17], [-6.13, 3.04, 25.21], [-2.04, 6.15, 25.27]], "largest_force_eV_per_A": 0.108}, "notes_on_the_results": {"known_limit": "Ba₂BiSbO₆'s gap here, which adds spin–orbit shifts from r²SCAN in VASP to HSE06's edges at a set of k-points, is probably wider than HSE06's own. ", "warnings": ["In the slab of Ba₂BiSbO₆, the elements' potentials have shifted from the bulk's by amounts that differ by 0.36 eV, and their mean places its edges.", "Ba₂BiSbO₆'s bare levels, and so the dipole, are those of its partly filled plane, and may be far from a real surface's. So may the line-up, where the crystals hardly bond.", "The joined cell has rearranged, moving an atom of O in Ba₂BiSbO₆ by 2.7 Å, and another search could end elsewhere.", "In the joined cell, through much of the slab of Ba₂BiSbO₆, some distances between neighbours have changed by about 0.3 Å beyond any strain, so it may no longer have the structure that is named."]}, "run_times": ["structure search with the learned potential PET-MAD and D3 (114 atoms): 302 s on 16 vCPUs (AMD EPYC).", "r²SCAN+rVV10 potentials and edges of a bulk crystal in our DFT code, 2 runs (6 to 10 atoms): 4 to 5 s each on 16 vCPUs (AMD EPYC).", "HSE06 band edges of a bulk crystal in our DFT code, 2 runs (6 to 10 atoms): 8 to 11 s each on 16 vCPUs (AMD EPYC, Intel Xeon).", "r²SCAN+rVV10 relaxation of a slab in our DFT code, 6 runs (54 to 114 atoms): 72 to 1,662 s each on 16 vCPUs (Intel Xeon).", "r²SCAN+rVV10 single point of a slab in our DFT code, 5 runs (54 to 114 atoms): 67 to 243 s each on 16 vCPUs (Intel Xeon)."]}